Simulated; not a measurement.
{"property": "local vibrational modes of a defect", "host": "β-Ga₂O₃", "formula": "Ga2O3", "defect": "Al on a site of Ga paired with an interstitial O", "symbol": "Al_Ga–O_i", "charge": "0", "space_group_of_the_host": "C2/m", "series": ["Local modes of an interstitial O paired with another defect, in β-Ga₂O₃", "Local modes of Al_Ga–O_i in β-Ga₂O₃, by charge", "Local modes of Al_Ga–O_i(0) across hosts"], "method": "Every value is calculated by DFT, and not measured, in the plane-wave PAW program VASP 6.6.1, and is in the meta-GGA r²SCAN unless it's under another method's name. The cell has 170 sites, on the lattice of r²SCAN in our DFT code, with one mean-value k-point, a cutoff of 500 eV and the PAW files Al, Ga_d_GW and O_GW_new. Each run began with a rough one in PBEsol. The form and spin that it starts from were the lowest at this charge in HSE06, in a search of many sites, shapes and spins in our DFT code, on an earlier build, in which this charge is stable for some Fermi levels. That leaves out states whose carrier spreads into the host's bands. Such a search misses a lower form in about 4% of cases. r²SCAN relaxed that start, and moved each light atom (O#1 and Al#2) by ±0.02 Å along three axes. The other force constants began as the perfect supercell's in r²SCAN, with guessed springs for new bonds. Those that a local mode needs were then calculated, by further moves along it, until at least 95% of it lay along calculated moves. That analysis is by our own code. To compare methods, r²SCAN, the screened hybrid HSE06 and the GGAs PBEsol and RPBE were each set to relax the defect in a cell of 80 sites with one k-point, and to move it there along the highest of those modes, up to three (only the highest of a degenerate set), allowing for a small change in their shape. All keep that one lattice. Each method's own would change its values. There is no dispersion term, spin–orbit coupling, temperature or zero-point expansion of the lattice.", "lab_check": "For modes of heavier atoms, r²SCAN passed a check against 45 measured lines in semiconductors, with none in an oxide. It found no mode for one. Its harmonic values of the rest were 2.0% off on average and 9% at worst, and its changes between defects in one host were 8% off, with the right sign in 269 of the 270 that were over 3%. HSE06 was about 2% off, and PBEsol and RPBE 3 to 4% too low. Over both H and heavier atoms, 45 isotope shifts were 4.6% off. Most of the measured lines were read in abstracts, reviews and tables, and no mode in a gap of the host's bands was among them.", "known_error": "Most defects' modes in such crystals differ by under 3% between this cell and a smaller one. But among those for which the smaller was given up, as here, they differed by up to 15%, and no cell larger than this one was tried. Harder PAW files at 950 eV changed 115 defects' modes by 0.5% on average and 7% at most. Moving every atom changed three defects' by at most 0.2%. A mode near a band's edge can count as local in one cell and not in another, and one can be missed if it's weakly localised, above all in a gap, or if it lies mostly on a displaced neighbour. Under 1,000 cm⁻¹ HSE06's values, which come from its forces, are now and then rough. ", "definitions": "A local mode here lies outside the perfect crystal's phonon bands (over 1% above their top, or in a gap and 2.5% clear of them), and has at least 30% of its kinetic energy on the light atoms and their neighbours. The defect's other atoms may have modes of their own, which are given apart, and only where they were calculated and lie over 2% above the bands. The point group is that of the atoms within about 3 Å of the defect, to 0.05 Å. Modes that it makes degenerate are given as one, at their mean, since the cell's shape and its k-points can split them, and can lower the point group too. Wavenumbers are harmonic unless they're called anharmonic, and are for each element's commonest isotope. Whether a mode shows in infrared absorption or Raman scattering isn't calculated. A light atom's force constants and own wavenumbers are with every other atom held, along its three principal axes, and aren't lines of a spectrum. Its quartiles are those of the wavenumbers among which its kinetic energy along that axis is shared once all atoms move. Inside the host's bands these are rough, since they rest mostly on the perfect crystal's force constants, and are no sharp lines. A small v is a vacancy.", "notes": ["A smaller cell, of 80 sites, was tried first and given up. A light atom's bond came out 1.3% off the search's."], "structure_in_r²SCAN": {"shape": "One Al lies on a 6-fold site of Ga, with 6 O at 1.84 to 2.02 Å. One O lies 0.87 Å from a 3-fold site of O, with 1 O at 1.45 Å and 1 Ga at 1.92 Å. Those two atoms are 2.85 Å apart. Of the host's other atoms, these have drawn apart: Ga–O from 1.94 to 2.69 Å.", "point_group": "C1", "atoms_Å": {"O#1": "0.000 0.000 0.000", "Al#2": "0.972 -2.303 -1.363", "O#3": "0.764 -1.232 0.123", "O#4": "2.813 -2.223 -0.995", "O#5": "1.111 -3.652 -2.675", "O#6": "0.635 -3.726 -0.160", "Ga#7": "0.904 1.014 -1.350", "O#8": "-0.887 -2.167 -1.910", "O#9": "1.093 -0.685 -2.563"}, "largest_force_left_eV/Å": 0.007}, "electrons_in_r²SCAN": {"net_spin_μB": 0, "least_gap_within_one_spin_at_the_k_point_eV": 3.1, "energies_of_other_net_spins_above_it_unrelaxed_with_80_sites_and_one_k_point_eV": {"2 μB": 3.83}}, "top_of_the_host's_phonon_bands_in_r²SCAN": "809 cm⁻¹, from the force constants of a perfect cell of 170 sites. Those lack the long-range field of the longest longitudinal optical waves, which may lie higher, or in a gap. Without that field a gap among the optical bands can also close, and a mode in it then isn't listed.", "local_modes": [{"r²SCAN_wavenumber_cm⁻¹": 1008, "degeneracy": 1, "lies": "25% above the host's phonon bands", "motion": "It mainly stretches O#3–O#1.", "shares_of_its_kinetic_energy": {"O#3": 0.5, "O#1": 0.48}, "moves_for_a_longest_of_1": {"O#1": "-0.46 0.84 -0.22", "Al#2": "0.00 0.03 0.07", "O#3": "0.48 -0.87 -0.06", "O#4": "-0.05 0.02 0.01", "O#6": "0.00 0.05 0.00"}, "changes_of_bonds_with_those_moves": {"O#1–O#3": 1.96, "O#1–Ga#7": -0.4, "Al#2–O#3": -0.68}, "isotopes_in_r²SCAN": [{"change": "¹⁸O in place of ¹⁶O at O#1", "wavenumber_cm⁻¹": 981, "shift_cm⁻¹": -27.1}, {"change": "¹⁸O in place of ¹⁶O at O#3", "wavenumber_cm⁻¹": 979, "shift_cm⁻¹": -28.4}], "by_method_with_80_sites_and_one_k_point_cm⁻¹": {"r²SCAN": 1007, "HSE06": 1092, "PBEsol": 985, "RPBE": 970}, "methods'_range_as_%_of_their_mean": 12.0}], "light_atoms_in_r²SCAN": [{"atom": "O#1", "neighbours_Å": {"O#3": 1.454, "Ga#7": 1.915}, "angle_between_them_°": 105, "principal_axes": [{"axis": "-0.44 0.86 -0.25", "force_constant_eV/Å²": 33.3, "own_wavenumber_cm⁻¹": 752, "quartiles_cm⁻¹": [310, 700, 1010]}, {"axis": "0.71 0.17 -0.68", "force_constant_eV/Å²": 11.9, "own_wavenumber_cm⁻¹": 450, "quartiles_cm⁻¹": [370, 470, 500]}, {"axis": "0.54 0.48 0.69", "force_constant_eV/Å²": 3.33, "own_wavenumber_cm⁻¹": 238, "quartiles_cm⁻¹": [180, 200, 220]}]}, {"atom": "Al#2", "neighbours_Å": {"O#3": 1.843, "O#4": 1.879, "O#5": 1.887, "O#6": 1.893, "O#8": 1.942, "O#9": 2.018}, "principal_axes": [{"axis": "0.06 0.68 0.73", "force_constant_eV/Å²": 25.4, "own_wavenumber_cm⁻¹": 506, "quartiles_cm⁻¹": [400, 470, 550]}, {"axis": "0.93 -0.31 0.21", "force_constant_eV/Å²": 18.2, "own_wavenumber_cm⁻¹": 428, "quartiles_cm⁻¹": [360, 430, 470]}, {"axis": "0.37 0.67 -0.64", "force_constant_eV/Å²": 15.2, "own_wavenumber_cm⁻¹": 391, "quartiles_cm⁻¹": [280, 380, 440]}]}], "bonds_by_method_with_80_sites_and_one_k_point_Å": {"O#1–O#3": {"r²SCAN": 1.456, "HSE06": 1.424, "PBEsol": 1.451, "RPBE": 1.466}, "mean from Al#2 to O#3, O#4, O#5 and O#6": {"r²SCAN": 1.876, "HSE06": 1.882, "PBEsol": 1.884, "RPBE": 1.878}}, "host_crystal": {"primitive_cell_Å": ["0.0000 3.0398 0.0000", "-1.3888 0.0000 5.6410", "6.1283 -1.5199 0.0022"], "supercell_matrices": {"170 sites": [[-2, -2, -1], [-4, 1, 0], [1, -1, -2]], "80 sites": [[-1, 1, -1], [2, 0, -1], [-3, -1, -1]]}}, "run_times": ["r²SCAN relaxation, force constants and local modes, in VASP, in the small cell (81 atoms): 2,729 s on 16 vCPUs (AMD EPYC).", "r²SCAN relaxation, force constants and local modes, in VASP, in the main cell (171 atoms): 5,141 s on 32 vCPUs (AMD EPYC).", "r²SCAN relaxation and displacements, in VASP, in the small cell (81 atoms): 1,284 s on 16 vCPUs (Intel Xeon).", "HSE06 relaxation and displacements, in VASP, in the small cell (81 atoms): 3,632 s on 32 vCPUs (Intel Xeon).", "PBEsol relaxation and displacements, in VASP, in the small cell (81 atoms): 395 s on 16 vCPUs (AMD EPYC).", "RPBE relaxation and displacements, in VASP, in the small cell (81 atoms): 680 s on 16 vCPUs (AMD EPYC).", "r²SCAN single point at another spin, in VASP, in the small cell (81 atoms): 454 s on 16 vCPUs (AMD EPYC)."]}